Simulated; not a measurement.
{"title": "Pd dissolved in tetragonal Mo₂N", "series": ["Guests in tetragonal Mo₂N, between the sites", "Guests in tetragonal Mo₂N, on the Mo site", "Guests in tetragonal Mo₂N, on the N site", "Pd in conducting nitrides, between the sites", "Pd in conducting nitrides, on a metal's site", "Pd in conducting nitrides, on a non-metal's site"], "method": "Plane-wave PAW DFT in our DFT code, in a neutral periodic cell of the ideal crystal, of fixed size, at 0 K, with no zero-point energy or spin–orbit coupling. The learned potential PET-OMat-S 1.0 proposed starting structures, and gives none of the values. r²SCAN relaxed them with quicker settings: a 2×2×2 k-mesh, a smearing of 0.2 eV, coarser grids, larger cores for a host's late metals, and plane waves that fade out around 390 eV. r²SCAN's energies are single points at those structures, on a 6×6×6 mesh (interpolated from a coarser one) with that cutoff at 510 eV and a search for lower electronic and magnetic states, and are extrapolated from a smearing of 0.1 eV to none. PBEsol, RPBE and optB86b-vdW gave single points on the coarse mesh, with spin only where r²SCAN has moments and with those structures stretched to each one's own lattice, and take r²SCAN's correction for the mesh.", "definitions": "A solution energy is that of putting one guest atom in the crystal, and is positive where that costs energy. The guest comes from face-centred cubic Pd. A removed host atom joins its own pure element (body-centred cubic Mo; N₂ gas), so energies for different sites aren't for one equilibrium. A relaxation volume is by how much the defect would swell the crystal at a fixed shape (which the bulk modulus also assumes), from the cell's pressure. The strain energy is roughly what that swelling would take off the solution energy, and hasn't been taken off.", "known_errors": "These solution energies haven't been checked against measurements. In tests, a final mesh 1.6 times as dense moved 9 solution energies by 0.03 eV on average (0.9% of their size, and 0.06 eV at most). Cells of twice the size moved 15 solution energies by 0.05 eV on average (1.4% of their size, and 0.19 eV at most). VASP in our DFT code's place moved 9 solution energies by 0.01 eV on average (0.3% of their size, and 0.03 eV at most).", "doubts": ["Some of these results are doubtful; see the notes after them."], "host": {"name": "tetragonal Mo₂N", "structure": "β-Mo₂N type, which is rock salt with ordered vacancies on half the nitrogen sites", "space_group": "I4_1/amd (141)", "r²SCAN lattice constants, Å": [4.254, 4.254, 7.929], "r²SCAN bulk modulus, GPa": 318, "supercell": "96 sites, at least 11.63 Å from their images", "formation energy, eV per atom": {"r²SCAN": -0.32, "PBEsol": -0.41, "RPBE": -0.14, "optB86b-vdW": -0.39}, "r²SCAN mean Bader charges, e": {"Mo": 0.79, "N": -1.57}}, "sites": {"on the Mo site": {"solution energy, eV": {"against pure Mo": {"r²SCAN": 0.59, "PBEsol": 0.86, "RPBE": 0.57, "optB86b-vdW": 0.75}}, "agreement": "r²SCAN, PBEsol, RPBE and optB86b-vdW put it from 0.57 to 0.86 eV, a spread of 49% of r²SCAN's value.", "in r²SCAN": {"guest's nearest atoms' distances, Å": {"N": [2.28, 2.28, 2.46], "Mo": [2.68, 2.68, 2.71, 2.71]}, "guest's Bader charge, e": -0.26, "guest's Bader volume, Å³": 15.9, "guest's moment, μB": 0.0, "relaxation volume, Å³": 3.1, "those distances in the perfect crystal, Å": {"N": [2.09, 2.13, 2.13]}, "guest's distance from the site, Å": 0.54, "largest move of a host atom, Å": 0.26, "strain energy of the fixed cell, eV": 0.01, "atoms around the guest (x y z from it, Å)": "N 0.00 -2.19 0.65; N 0.00 2.19 0.65; N 0.00 0.00 2.46; Mo 0.00 2.25 -1.46; Mo 0.00 -2.25 -1.47; Mo 2.31 0.00 -1.41; Mo -2.31 0.00 -1.41; Mo 2.09 -2.23 0.80; Mo 2.09 2.24 0.80; Mo -2.09 -2.23 0.80; Mo -2.09 2.24 0.80; Mo 0.00 0.00 -3.20; N 2.12 2.09 -1.28; N 2.12 -2.09 -1.27; N -2.12 -2.09 -1.27; N -2.12 2.09 -1.28; Mo 2.02 0.00 2.59; Mo -2.03 0.00 2.59; Mo 0.00 -2.14 2.71; Mo 0.00 2.14 2.72"}}, "on the N site": {"solution energy, eV": {"against pure N": {"r²SCAN": 5.94, "PBEsol": 6.32, "RPBE": 5.22, "optB86b-vdW": 6.09}}, "agreement": "r²SCAN, PBEsol, RPBE and optB86b-vdW put it from 5.22 to 6.32 eV, a spread of 19% of r²SCAN's value.", "in r²SCAN": {"guest's nearest atoms' distances, Å": {"Mo": [2.32, 2.33, 2.45, 2.45, 2.58, 2.59], "N": [2.82, 2.82]}, "guest's Bader charge, e": -0.99, "guest's Bader volume, Å³": 15.6, "guest's moment, μB": 0.0, "relaxation volume, Å³": 17.0, "those distances in the perfect crystal, Å": {"Mo": [2.09, 2.09, 2.13, 2.13, 2.13, 2.13]}, "guest's distance from the site, Å": 0.38, "largest move of a host atom, Å": 0.52, "strain energy of the fixed cell, eV": 0.25, "atoms around the guest (x y z from it, Å)": "Mo 0.45 -2.28 0.13; Mo -2.28 0.46 -0.11; Mo 0.28 0.39 -2.40; Mo 0.38 0.29 2.41; Mo 2.56 0.32 0.00; Mo 0.30 2.57 0.02; N -1.82 0.29 -2.13; N 0.28 -1.81 2.15; Mo -1.79 -1.80 -1.72; Mo -1.81 -1.78 1.74; N 2.33 0.27 -2.09; N 0.26 2.35 2.11"}}, "added, as an interstitial": {"solution energy, eV": {"r²SCAN": 4.13, "PBEsol": 4.21, "RPBE": 3.93, "optB86b-vdW": 4.02}, "agreement": "r²SCAN, PBEsol, RPBE and optB86b-vdW put it from 3.93 to 4.21 eV, a spread of 7% of r²SCAN's value.", "in r²SCAN": {"form": "The guest lies off the sites, 1.88 Å from the nearest.", "guest's nearest atoms' distances, Å": {"Mo": [2.35, 2.35, 2.4, 2.4, 2.53, 2.53], "N": [2.8, 2.88, 2.88, 2.97, 2.97, 2.99, 2.99]}, "guest's Bader charge, e": -0.75, "guest's Bader volume, Å³": 15.0, "guest's moment, μB": 0.0, "relaxation volume, Å³": 19.7, "atoms around the guest (x y z from it, Å)": "Mo 0.16 -0.36 -2.32; Mo 0.37 -0.16 2.32; Mo -2.40 -0.13 -0.02; Mo 0.13 2.40 0.02; Mo 2.52 -0.12 0.11; Mo 0.12 -2.52 -0.11; N -1.98 1.98 0.00; N 0.14 1.95 2.11; N -1.95 -0.14 -2.11; N -2.00 -2.20 0.08; N 2.20 2.00 -0.08; N 2.22 -0.13 -2.00; N 0.13 -2.21 2.00; N 2.22 -2.22 0.00", "strain energy of the fixed cell, eV": 0.34}}}, "notes_on_the_results": {"doubts": ["With the quicker settings the perfect supercell distorts by itself, and gains 0.18 eV. Its defects may distort it differently, so their energies are uncertain by about that much.", "In r²SCAN this ideal crystal would gain by forming vacancies at any chemical potentials, so a real one probably differs from it, and nothing is given for an equilibrium.", "In r²SCAN the guest and a vacancy on the Mo sites still repel by 0.39 eV when 4.98 Å apart. If that comes from the cell's size, that site's solution, binding and activation energies are off by up to as much.", "With the quicker settings r²SCAN also found a structure 0.44 eV under the lowest interstitial, in which the defect has come apart or disordered the host. It isn't counted."]}, "run_times": ["r²SCAN relaxation of the perfect supercell, in our DFT code (96 atoms): 57 s on 16 vCPUs (AMD EPYC).", "r²SCAN single points at the full cutoff, on the fine mesh with a search for lower electronic states, and on the coarse mesh, in our DFT code (96 atoms): 766 s on 16 vCPUs (AMD EPYC).", "single points in PBEsol, RPBE, optB86b-vdW, in our DFT code (96 atoms): 130 s on 8 vCPUs (AMD EPYC).", "relaxations of a reference crystal or molecule in each functional, in our DFT code, 8 runs (1 to 6 atoms): 6 to 93 s each on 8 vCPUs (AMD EPYC, Intel Xeon).", "a search for single sites' forms with the learned potential PET-OMat-S 1.0, which only proposes structures, 2 runs (96 atoms): 65 to 81 s each on 4 vCPUs (AMD EPYC).", "r²SCAN relaxations of one site, in our DFT code, 2 runs (96 atoms): 94 to 110 s each on 8 vCPUs (AMD EPYC).", "r²SCAN single points at the full cutoff, on the fine mesh with a search for lower electronic states, and on the coarse mesh, in our DFT code, 6 runs (96 to 97 atoms): 40 to 57 s each on one H100.", "single points in PBEsol, RPBE, optB86b-vdW, in our DFT code, 3 runs (96 to 97 atoms): 11 to 25 s each on one H100.", "a search for forms and paths with the learned potential PET-OMat-S 1.0, which only proposes structures, 2 runs (97 atoms): 732 to 1,295 s each on 8 vCPUs (AMD EPYC, Intel Xeon).", "a stretch of the search for the lowest path, which is many r²SCAN relaxations and elastic bands, in our DFT code, 2 runs (97 atoms): 368 to 401 s each on one H100."]}